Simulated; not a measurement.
{"material": "Im-3m Nb(110) on Pnma Sb₂S₃(100)", "family": "metals on semiconductors and insulators", "design": {"substrate": "Sb2S3", "film": "Nb", "fit": 1}, "method": "One abrupt interface between two stoichiometric slabs in vacuum, at 0 K, with the film strained to the substrate. Indices are on the axes of each space group's standard setting. Each crystal was relaxed beforehand in r²SCAN+rVV10 in VASP. The learned potential PET-MAD ranked its faces and endings, and with D3 chose the arrangement, and but for magnetic metals and some other magnets set the film's thinning and inner displacements and each slab's far face, which DFT holds as they are. r²SCAN+rVV10 in our DFT code (PAW, 480 eV, dipole correction) relaxed up to 6 Å on each side of the interface, and the same atoms of each slab alone, for up to three pairs of endings. The values are those of the pair with the highest work of separation less the cost of its two cuts, which is the potential's less what the bare slabs gain in DFT. Band edges are those of the unstrained bulk crystals in HSE06, plus any spin–orbit shift from r²SCAN in VASP, lined up by the atoms' potentials in each slab's middle, and followed to the interface along any field there.", "check_against_measurements": {"summary": "The barriers were compared with published measurements on 249 pairs, whatever face was measured and with a pair's two barriers related by its measured gap, and were 0.45 eV off for electrons and 0.53 for holes (root mean square), with the largest misses on wide gaps. Their differences between two substrates under one metal beat predicting none, though for electrons only narrowly without the gaps of over 5 eV, but those between two metals on one substrate didn't: they were 0.44 eV off against 0.38, though 70% of those measured at 0.2 eV or more had the right sign. The works were compared with those of 62 pairs, mostly from liquid drops on ceramics or glass and then raised by 28% (the median by which the solid metals' calculated surface energies exceed their liquids' measured surface tensions), and were 0.76 J/m² too high on average, most of all on nitrides, SiC and diamond, and their differences were worse than predicting none (1.04 against 0.54 J/m²). The dipole is unchecked. Where two metals' barriers were calculated to differ by 0.65 eV or more, the measured difference was typically a third of that, so a ranking of metals is the calculation's, and may not hold in real contacts. The 25 electron barriers that were calculated at 0.6 eV or less, with 1.5 eV or more for holes, were 0.5 eV too low on average. About a fifth of the library was added after this comparison: most of its magnets, ordered alloys and semimetals, every crystal of over 24 atoms, and those with Pr, Nd or a noble gas. Eleven electron barriers with those metals, seven of them Cr's, were then 0.77 eV off, or 0.43 without Cr on BN, which was 2.2 eV too low. Three more were stopped unfinished.", "properties": {"electron barrier": {"bar": "missed, with an error in a change of substrate of 0.63 eV, against a bar of 0.40 and 1.31 for predicting no change", "least_change_taken_as_resolved": "0.65 eV"}, "hole barrier": {"bar": "missed, with an error in a change of substrate of 0.80 eV, against a bar of 0.40 and 1.71 for predicting no change", "least_change_taken_as_resolved": "0.8 eV"}}, "failed": {"a barrier's change between two metals on one substrate": "an error of 0.44 eV, against a bar of 0.40 and 0.38 for predicting no change", "work of separation": "an error in a change of 1.04 J/m², against a bar of 0.45 and 0.54 for predicting no change"}}, "known_limit": "Against measurements of liquid metals on crystals with a gap, this method's works of separation did worse than predicting no change. They are those of ideal, clean faces, and can be many times the measured ones, above all on diamond, SiC and nitrides.", "warnings": ["Nothing tests how far the two crystals would react in time, or whether this interface could be grown. Other faces, endings or oxygen contents can give very different values."], "caution": "Some of these results are doubtful; see the notes after them.", "substrate": {"formula": "Sb2S3", "space_group": "Pnma", "lattice_lengths_A": [11.443, 3.839, 11.22], "face": "(100)", "cells_in_the_ending": 1, "outer_planes_before_relaxing": "S, SbS at 0.8 Å, SbS at 1.9 Å, SbS at 2.8 Å", "on_the_relaxed_bare_face": "each element's outermost atom lies at a depth of 0.0 Å for S and 0.7 Å for Sb", "hse06_gap_eV": 1.78, "r2scan_rvv10_gap_without_spin_orbit_coupling_eV": 1.47, "spin_orbit_coupling_included": true, "bare_ionisation_energy_eV": 5.78, "bare_electron_affinity_eV": 4.0}, "film": {"formula": "Nb", "space_group": "Im-3m", "lattice_lengths_A": [3.294, 3.294, 3.294], "face": "(110)", "cells_in_the_ending": 1, "outer_planes_before_relaxing": "Nb, Nb at 2.3 Å", "note": "The lattice lengths are the unstrained crystal's, and the bare levels the strained film's.", "bare_work_function_eV": 4.8}, "fit": "12 cells of Nb(110) on 2 of Sb₂S₃(100), with [1-12] along [010], in 86.1 Å² and 140 atoms; the film is strained by −1.7% and −4.9% in the plane and +5.4% along its normal", "values": {"electron_barrier_eV": 0.95, "hole_barrier_eV": 0.83, "work_of_separation_J_per_m2": 2.6, "shortest_distance_across_A": 2.38, "interface_dipole_eV": -0.16}, "standard_errors": {}, "definitions": {"electron_barrier_eV": "The substrate's conduction edge less the Fermi level.", "hole_barrier_eV": "The Fermi level less the substrate's valence edge.", "work_of_separation_J_per_m2": "The energy to part the interface into two relaxed slabs, with the film still strained.", "shortest_distance_across_A": "The shortest distance between an atom of the substrate and one of the film.", "interface_dipole_eV": "How far joining raises the film's levels against the substrate's, from where a common vacuum level puts them."}, "search": ["the learned potential PET-MAD, with D3's dispersion, relaxed 32 placings, and has a work of separation of 2.69 J/m² for this one", "Sb₂S₃ ends, before relaxing and in one cell of its face, in S, SbS at 0.8 Å, SbS at 1.9 Å, SbS at 2.8 Å"], "other_endings": [], "bonding": "shortest distance across 2.38 Å (Nb–S, the film's atom first); contacts within 1.17 times their covalent radii and 0.7 Å of both atoms' shortest: Nb–S 16.3 per nm² at 2.38–3.07 Å, Nb–Sb 8.1 per nm² at 2.74–3.18 Å", "structure": {"cell_A": [[7.678, 0.0, 0.0], [0.0, 11.22, 0.0], [0.0, 0.0, 48.0]], "symbols": "S Sb S S Sb Sb S S Sb S S Sb S S Sb Sb S S Sb S S Sb S S Sb Sb S S Sb S S Sb S S Sb Sb S S Sb S S Sb S S Sb Sb S S Sb S S Sb S S Sb Sb S S Sb S S Sb S S Sb Sb S S Sb S S Sb S S Sb Sb S S Sb S Nb Nb Nb Nb Nb Nb Nb Nb Nb Nb Nb Nb Nb Nb Nb Nb Nb Nb Nb Nb Nb Nb Nb Nb Nb Nb Nb Nb Nb Nb Nb Nb Nb Nb Nb Nb Nb Nb Nb Nb Nb Nb Nb Nb Nb Nb Nb Nb Nb Nb Nb Nb Nb Nb Nb Nb Nb Nb Nb Nb", "substrate_atoms": 80, "positions_from_the_learned_potential_A": [[0.95, 2.08, 7.23], [2.87, 0.43, 7.92], [2.87, 4.95, 7.97], [0.96, 9.77, 9.04], [0.95, 3.83, 9.15], [2.87, 7.6, 9.9], [2.87, 1.31, 10.19], [0.95, 6.25, 10.94], [0.95, 10.8, 11.28], [2.87, 9.02, 11.96], [0.96, 3.47, 12.96], [2.88, 5.22, 13.61], [2.88, 0.68, 13.88], [0.96, 6.98, 14.73], [0.96, 1.95, 14.97], [2.88, 9.27, 15.63], [2.88, 4.24, 15.88], [0.96, 10.54, 16.72], [0.96, 6.0, 17.0], [2.88, 7.75, 17.65], [0.96, 2.14, 18.68], [2.88, 0.39, 19.33], [2.88, 4.93, 19.6], [0.96, 9.85, 20.45], [0.96, 3.66, 20.7], [2.88, 7.56, 21.35], [2.88, 1.37, 21.6], [0.96, 6.29, 22.45], [0.96, 10.83, 22.72], [2.88, 9.08, 23.37], [1.01, 3.4, 24.28], [2.93, 4.93, 25.0], [2.82, 0.54, 25.37], [0.82, 6.78, 26.26], [0.89, 2.15, 26.42], [2.73, 9.74, 26.72], [2.87, 3.95, 27.23], [0.48, 2.87, 29.49], [2.49, 6.84, 28.98], [2.56, 10.71, 29.19], [4.79, 2.08, 7.23], [6.71, 0.43, 7.92], [6.71, 4.95, 7.97], [4.79, 9.77, 9.04], [4.79, 3.83, 9.15], [6.71, 7.6, 9.9], [6.71, 1.31, 10.19], [4.79, 6.25, 10.94], [4.79, 10.8, 11.28], [6.71, 9.02, 11.96], [4.8, 3.47, 12.96], [6.72, 5.22, 13.61], [6.72, 0.68, 13.88], [4.8, 6.98, 14.73], [4.8, 1.95, 14.97], [6.72, 9.27, 15.63], [6.72, 4.24, 15.88], [4.8, 10.54, 16.72], [4.8, 6.0, 17.0], [6.72, 7.75, 17.65], [4.8, 2.14, 18.68], [6.72, 0.39, 19.33], [6.72, 4.93, 19.6], [4.8, 9.85, 20.45], [4.8, 3.66, 20.7], [6.72, 7.56, 21.35], [6.72, 1.37, 21.6], [4.8, 6.29, 22.45], [4.8, 10.83, 22.72], [6.72, 9.08, 23.37], [4.7, 3.29, 24.23], [6.71, 5.44, 25.1], [6.73, 0.64, 25.36], [4.95, 6.82, 26.41], [4.89, 2.1, 26.39], [7.55, 9.07, 26.46], [6.7, 3.95, 27.07], [5.46, 0.98, 29.37], [5.35, 6.26, 28.81], [7.47, 9.03, 29.16], [4.13, 0.02, 40.77], [5.41, 0.96, 38.44], [4.13, 0.02, 35.99], [5.4, 0.93, 33.56], [4.07, 0.01, 31.09], [4.13, 2.82, 40.77], [5.41, 3.76, 38.44], [4.13, 2.83, 35.99], [5.44, 3.75, 33.53], [4.19, 2.79, 31.12], [6.69, 1.89, 40.77], [0.29, 2.83, 38.44], [6.69, 1.89, 35.99], [0.32, 2.81, 33.57], [6.71, 1.93, 31.21], [1.57, 0.95, 40.77], [2.85, 1.89, 38.44], [1.57, 0.96, 35.99], [2.87, 1.86, 33.52], [1.56, 1.0, 31.03], [4.13, 5.63, 40.77], [5.41, 6.57, 38.44], [4.13, 5.63, 35.99], [5.41, 6.59, 33.51], [4.12, 5.57, 31.23], [6.69, 4.69, 40.77], [0.29, 5.63, 38.44], [6.69, 4.7, 35.99], [0.25, 5.61, 33.61], [6.74, 4.69, 31.02], [1.57, 3.76, 40.77], [2.85, 4.7, 38.44], [1.57, 3.76, 35.99], [2.89, 4.7, 33.64], [1.72, 3.81, 31.28], [4.13, 8.43, 40.77], [5.41, 9.37, 38.44], [4.13, 8.44, 35.99], [5.38, 9.37, 33.47], [4.11, 8.37, 31.01], [6.69, 7.5, 40.77], [0.29, 8.44, 38.44], [6.69, 7.5, 35.99], [0.25, 8.47, 33.51], [6.66, 7.52, 30.96], [1.57, 6.56, 40.77], [2.85, 7.5, 38.44], [1.57, 6.57, 35.99], [2.86, 7.54, 33.54], [1.49, 6.51, 31.43], [6.69, 10.3, 40.77], [0.29, 0.02, 38.44], [6.69, 10.31, 35.99], [0.29, 0.01, 33.5], [6.63, 10.38, 31.03], [1.57, 9.37, 40.77], [2.85, 10.31, 38.44], [1.57, 9.37, 35.99], [2.81, 10.3, 33.5], [1.52, 9.33, 30.95]], "relaxed_positions_A": [[0.95, 2.08, 7.23], [2.87, 0.43, 7.92], [2.87, 4.95, 7.97], [0.96, 9.77, 9.04], [0.95, 3.83, 9.15], [2.87, 7.6, 9.9], [2.87, 1.31, 10.19], [0.95, 6.25, 10.94], [0.95, 10.8, 11.28], [2.87, 9.02, 11.96], [0.96, 3.47, 12.96], [2.88, 5.22, 13.61], [2.88, 0.68, 13.88], [0.96, 6.98, 14.73], [0.96, 1.95, 14.97], [2.88, 9.27, 15.63], [2.88, 4.24, 15.88], [0.96, 10.54, 16.72], [0.96, 6.0, 17.0], [2.88, 7.75, 17.65], [0.96, 2.14, 18.68], [2.88, 0.39, 19.33], [2.88, 4.93, 19.6], [0.96, 9.85, 20.45], [0.96, 3.66, 20.7], [2.88, 7.56, 21.35], [2.88, 1.37, 21.6], [0.96, 6.29, 22.45], [0.96, 10.83, 22.72], [2.88, 9.08, 23.37], [1.0, 3.44, 24.28], [2.94, 4.93, 24.97], [2.79, 0.54, 25.38], [0.86, 6.82, 26.28], [0.89, 2.15, 26.42], [2.71, 9.76, 26.8], [2.89, 3.99, 27.21], [0.46, 2.86, 29.5], [2.7, 7.1, 29.06], [2.43, 10.92, 29.17], [4.79, 2.08, 7.23], [6.71, 0.43, 7.92], [6.71, 4.95, 7.97], [4.79, 9.77, 9.04], [4.79, 3.83, 9.15], [6.71, 7.6, 9.9], [6.71, 1.31, 10.19], [4.79, 6.25, 10.94], [4.79, 10.8, 11.28], [6.71, 9.02, 11.96], [4.8, 3.47, 12.96], [6.72, 5.22, 13.61], [6.72, 0.68, 13.88], [4.8, 6.98, 14.73], [4.8, 1.95, 14.97], [6.72, 9.27, 15.63], [6.72, 4.24, 15.88], [4.8, 10.54, 16.72], [4.8, 6.0, 17.0], [6.72, 7.75, 17.65], [4.8, 2.14, 18.68], [6.72, 0.39, 19.33], [6.72, 4.93, 19.6], [4.8, 9.85, 20.45], [4.8, 3.66, 20.7], [6.72, 7.56, 21.35], [6.72, 1.37, 21.6], [4.8, 6.29, 22.45], [4.8, 10.83, 22.72], [6.72, 9.08, 23.37], [4.7, 3.27, 24.21], [6.73, 5.5, 25.11], [6.75, 0.65, 25.36], [5.03, 6.91, 26.49], [4.86, 2.11, 26.39], [7.51, 9.06, 26.48], [6.68, 3.99, 27.05], [5.53, 0.79, 29.32], [5.46, 6.09, 28.79], [7.45, 8.96, 29.19], [4.12, -0.01, 40.78], [5.39, 0.93, 38.45], [4.12, -0.0, 36.0], [5.38, 0.9, 33.58], [4.03, -0.02, 31.04], [4.12, 2.8, 40.78], [5.39, 3.74, 38.45], [4.12, 2.8, 36.0], [5.44, 3.73, 33.55], [4.19, 2.78, 31.24], [6.67, 1.86, 40.78], [0.28, 2.8, 38.45], [6.68, 1.87, 36.0], [0.3, 2.8, 33.58], [6.65, 1.89, 31.17], [1.56, 0.93, 40.78], [2.84, 1.87, 38.45], [1.56, 0.93, 36.0], [2.84, 1.85, 33.59], [1.48, 1.01, 31.08], [4.12, 5.6, 40.78], [5.39, 6.54, 38.45], [4.12, 5.61, 36.0], [5.38, 6.56, 33.54], [4.12, 5.55, 31.2], [6.67, 4.67, 40.78], [0.28, 5.61, 38.45], [6.68, 4.67, 36.0], [0.25, 5.6, 33.63], [6.73, 4.65, 31.02], [1.56, 3.73, 40.78], [2.84, 4.67, 38.45], [1.56, 3.74, 36.0], [2.89, 4.68, 33.64], [1.68, 3.8, 31.31], [4.12, 8.41, 40.78], [5.39, 9.35, 38.45], [4.12, 8.41, 36.0], [5.38, 9.35, 33.53], [4.17, 8.4, 31.18], [6.67, 7.47, 40.78], [0.28, 8.41, 38.45], [6.68, 7.48, 36.0], [0.27, 8.48, 33.52], [6.69, 7.48, 31.0], [1.56, 6.54, 40.78], [2.84, 7.48, 38.45], [1.56, 6.54, 36.0], [2.85, 7.51, 33.55], [1.44, 6.48, 31.41], [6.67, 10.28, 40.78], [0.28, -0.0, 38.45], [6.68, 10.28, 36.0], [0.25, 0.0, 33.54], [6.65, 10.36, 31.02], [1.56, 9.34, 40.78], [2.84, 10.28, 38.45], [1.56, 9.35, 36.0], [2.8, 10.29, 33.49], [1.54, 9.37, 30.95]], "largest_force_eV_per_A": 0.024}, "notes_on_the_results": {"warnings": ["The joined cell has rearranged, moving an atom of S in Sb₂S₃ by 3.8 Å, and another search could end elsewhere.", "The crystals have begun to react or mix, and the values include that. These atoms have lost at least half of their shortest bonds to their own crystal, and are bonded to the other: 4 S of Sb₂S₃ (from Sb to Nb) and 1 Sb of Sb₂S₃ (from S to Nb)."]}, "run_times": ["structure search with the learned potential PET-MAD and D3 (140 atoms): 328 s on 16 vCPUs (AMD EPYC).", "r²SCAN+rVV10 potentials and edges of a bulk crystal in our DFT code (20 atoms): 6 s on 16 vCPUs (AMD EPYC).", "HSE06 band edges of a bulk crystal in our DFT code (20 atoms): 18 s on 16 vCPUs (AMD EPYC).", "r²SCAN+rVV10 relaxation of a slab in our DFT code, 3 runs (60 to 140 atoms): 45 to 430 s each on 16 vCPUs (AMD EPYC).", "r²SCAN+rVV10 single point of a slab in our DFT code, 3 runs (60 to 140 atoms): 22 to 370 s each on 16 vCPUs (AMD EPYC)."]}